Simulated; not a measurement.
{"reaction": "Rh(CH2CHCH2)(CO) + SiH4 → RhH(CH2CHCH2)(SiH3)(CO)", "what": "Oxidative addition in the gas: the metal inserts into the Si–H bond of SiH4.", "abbreviations": {"CH2CHCH2": "allyl"}, "about": "One reaction of two uncharged molecules in the gas. The first is a precursor for atomic layer or chemical vapour deposition, a fragment of one or the product of its earlier exchanges, and the other a co-reactant, etchant, by-product or radical that it may meet. Such reactions run where doses overlap, and are only analogues of those on a surface. The reaction was listed by rule, so the same pair may react faster in another way, and its molecules may never have been made. Each is taken as a monomer, though some, such as BH3 and many of Al's, dimerise. Formulas show which atoms are joined, and no multiple bonds.", "method": {"program": "PySCF 2.15.1, in Gaussian basis sets with density fitting. Elements beyond Kr have scalar-relativistic core potentials, and lighter ones no relativity.", "search": "The learned potential OrbMol-v2 searched each molecule's shapes, conformers and spins. It sought the path from random guesses with the bonds half made, and by drawing the free molecules together, and followed each saddle down on both sides. Isomers of one complex are taken to interconvert freely.", "structures": "The lowest few forms of each molecule and the lowest path's saddles were relaxed in ωB97X-D3(BJ), in def2-TZVP with def2-SVP on C and H. So were that path's intermediates, and the reactants' complex and the deepest one where the potential binds them by over 34 kJ/mol, in one whole spin. That functional also gave the harmonic vibrations (by finite differences), the dipoles, the Mayer bond orders and the Hirshfeld charges, whose free atoms are spherical, spin-restricted Hartree–Fock ones.", "energies": "Single points on those structures in def2-TZVPD, with no counterpoise correction. ωB97M-V is the main method, and each molecule has the spin that is lowest in it. Open shells are unrestricted, and so is a singlet saddle, pair's complex or molecule with a partly filled d shell, where ωB97X-D3(BJ) finds that lower. Those states were tested for stability only in that functional, from which the others start. The d⁰ molecules of Cr, Ru and Os were tested too, unless a doubt says otherwise, but are taken as open shells only where all four functionals prefer that by 8 kJ/mol or more, since exact exchange favours it. Other singlet molecules are restricted and untested. r²SCAN has no exact exchange, and usually puts barriers too low. Spin–orbit coupling is left out, but for the levels of free O, OH and halogen atoms, which are from separate first-order PBE0 runs in our DFT code.", "CCSD(T)": "On restricted Hartree–Fock orbitals with a frozen core, in def2-TZVPP, plus MP2's change on going to def2-QZVPP. It isn't extrapolated to a complete basis. Transition metals' outer s and p shells, and the d shells of Ga to Br and In to I, are correlated in these valence bases with no counterpoise correction, which overbinds their saddles and complexes (by up to 26 kJ/mol, or 39%, in a few tests in MP2).", "thermal_terms": "Ideal gases at 1 bar, of rigid rotors with unscaled harmonic vibrations, each in one conformer. The entropy of modes under about 100 cm⁻¹ is damped by Grimme's formula. All the methods share these terms.", "rates": "Transition-state theory from the free reactants over each saddle, with Eckart's tunnelling. That is in series with their meeting, as hard spheres 5 Å across, and with the products' parting, by detailed balance with such a meeting (or for a single product, with its falling apart at kT/h). They're forward rates, in the limit of high pressure, with any complex in a steady state. An error of 10 kJ/mol changes one eightfold at 300 °C. The shared entropies' error can be tenfold too, and isn't in the spread."}, "known_errors": ["Against measurements on small molecules, ωB97M-V missed three of our five marks. Its reaction enthalpies are off by 7 kJ/mol on average (8%) in 27 cases with no transition metal, which passed, and by 20 (24%) in 14 with one, which missed. Its 16 rates of abstraction are off threefold on average, which passed. Its 12 other rates are off twentyfold, and their changes between like cases by 106%, which missed. The worst are its only two of transition metals: Ti(NMe2)4 with NH3 is ten million times too slow, for no known reason, and Fe(CO)4 with H2, which changes spin, 20,000 times too fast. Its 20 activation energies are off by 7 kJ/mol (42%), which missed. In that order CCSD(T), which lacks that Ti case, is off by 6%, 16%, elevenfold, eightfold and 21%. Four more cases have no calculated rate. Nearly all the rates are of silanes and germanes, and none is of Mo, W, Ru, Rh or Ir, nor of an exchange between centres, a silylation, an addition to an oxo or a transfer of O.", "In 47 random cases with a rate, most of them small, a separate search from other random starts gave one over ten times higher in 1 (2%), by 300,000 times, and over ten times lower in 2.", "DFT refines only the potential's lowest saddle for a stage, unless that fails. "], "molecules": {"Rh(CH2CHCH2)(CO)": {"spin": "singlet", "charges_e": ["Rh +0.19"], "dipole_D": 1.87, "symmetry_number": 1}, "SiH4": {"spin": "singlet", "reacting_bonds": ["Si–H 1.48 Å, order 0.96"], "charges_e": ["Si +0.29"], "dipole_D": 0.0, "symmetry_number": 12}, "RhH(CH2CHCH2)(SiH3)(CO)": {"spin": "singlet", "reacting_bonds": ["Rh–Si 2.31 Å, order 0.80", "Rh–H 1.61 Å, order 0.57"], "charges_e": ["Rh +0.19"], "dipole_D": 2.32, "symmetry_number": 1}}, "the_parted_bond_in_the_product": "Si–H 1.83 Å, order 0.39", "reaction_enthalpy_at_298_K_kJ_mol": {"ωB97M-V": -130.2, "PW6B95-D3(BJ)": -123.1, "PBE0-D3(BJ)": -136.5, "r²SCAN-D4": -146.2, "CCSD(T)": -135.1, "range": "23.1 kJ/mol, 17% of their mean size", "signs": "agree"}, "of_which_zero_point_kJ_mol": 7.8, "reaction_entropy_at_298_K_J_mol_K": -145.1, "ωB97M-V_reaction_free_energy_at_1_bar_kJ_mol": {"100 °C": -75.7, "200 °C": -60.9, "300 °C": -46.3, "400 °C": -31.8}, "paths": [{"whole_spin": "singlet", "tries": 72, "path": "The lowest found. A lower one may exist.", "stages": [{"no_barrier": "On the potential the free reactants can fall together into the product with no barrier. ωB97X-D3(BJ) single points at 27 places on that approach, from +3 to -150 kJ/mol over those molecules in their lowest spins, show none over 4 kJ/mol, though one between two of them wouldn't show, and that functional and basis tend to bind more than ωB97M-V does."}]}], "rates": {"no_saddle": "The methods enter only by the reaction's free energy, so their agreement says nothing of the rate's error.", "°C": [100, 200, 300, 400], "log10_rate_constant_cm3_per_molecule_and_s": {"hard spheres": [-9.4, -9.3, -9.3, -9.2]}, "ωB97M-V_log10_chance_per_collision": [0.0, 0.0, 0.0, 0.0], "ωB97M-V_limited_at_300_°C_by": "the reactants' meeting, so this is only a ceiling, and the need to line up can make the real rate far lower"}, "doubts": ["A single product has to lose its energy in collisions, so at a reactor's low pressure the rate can be far lower, or the product may fall apart in another way."], "notes_on_the_results": {"doubts": ["In the product the parted bond is only 0.35 Å longer than it was, so some of it remains, as a bridge or as in a σ complex."]}, "run_times": ["search over shapes, conformers and spins, with the learned potential OrbMol-v2, 3 runs (5 to 16 atoms): 13 to 83 s each on 4 vCPUs (Intel Xeon).", "ωB97X-D3(BJ) relaxations and vibrations, and single points in four functionals, in PySCF, 2 runs (11 to 16 atoms): 436 to 890 s each on 8 vCPUs (AMD EPYC, Intel Xeon).", "ωB97X-D3(BJ) relaxations and vibrations, and single points in four functionals, in PySCF (5 atoms): 24 s on 4 vCPUs (AMD EPYC).", "search for a reaction's path, with the learned potential OrbMol-v2 (16 atoms): 391 s on 16 vCPUs (AMD EPYC).", "ωB97X-D3(BJ) single points along a path, in PySCF (16 atoms): 582 s on 8 vCPUs (AMD EPYC).", "CCSD(T) in a triple-zeta basis, and MP2 in that and a quadruple-zeta one, in PySCF (11 atoms): 1,303 s on 16 vCPUs (AMD EPYC).", "CCSD(T) in a triple-zeta basis, and MP2 in that and a quadruple-zeta one, in PySCF (5 atoms): 38 s on 4 vCPUs (AMD EPYC).", "CCSD(T) in a triple-zeta basis, and MP2 in that and a quadruple-zeta one, in PySCF (16 atoms): 2,575 s on 32 vCPUs (AMD EPYC)."]}